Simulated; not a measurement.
{"material": "amorphous Si₆₃Y₃₇ oxynitride with 16% N", "family": "silicate, aluminate and oxynitride glasses", "design": {"Al": 0, "Mg": 0, "Sr": 0, "La": 0, "Y": 37, "Sc": 0, "Ta": 0, "Ti": 0, "nitrogen": 16}, "nominal_atomic_percent": {"Si": 23.5, "Y": 13.8, "O": 52.66, "N": 10.03}, "method": "One small cell of this glass, which a learned potential quenched from the melt. r²SCAN in the DFT code relaxed the atoms without spin, in a cell whose volume the potential had set, and HSE06 was run on the result. A gap lies between a cell's highest filled and lowest empty levels at Γ, so tail and defect states count. The formation energy is from the elements' crystals and O₂ and N₂ molecules, with no correction. The quench is many orders of magnitude faster than any real melt's, and the glass has no hydrogen or pores, so a deposited film may be denser or lighter. This composition may crystallise, unmix or lose nitrogen when it is really melted.", "check_against_measurements": "None of these values has been checked against measurements.", "atoms_in_the_cell": {"N": 8, "O": 44, "Si": 19, "Y": 12}, "shows_crystalline_order": false, "formation_energy_ev_per_atom": -2.945, "r2scan_gap_ev": 3.884, "hse06_gap_ev": 4.81, "relaxation": {"converged": true, "steps": 7, "energy_change_ev": -0.12, "largest_force_left_ev_per_angstrom": 0.045}, "structure_from_the_learned_potential": {"cubic_cell_side_angstrom": 10.352, "positions_angstrom": {"N": [[4.046, 9.698, 0.36], [3.656, 4.141, 7.732], [8.172, 3.613, 9.019], [5.84, 4.528, 6.22], [0.58, 9.861, 4.395], [1.125, 5.282, 1.81], [0.648, 5.225, 4.605], [3.097, 0.737, 3.887]], "O": [[9.035, 1.494, 0.121], [3.202, 5.816, 5.612], [1.105, 7.59, 6.024], [3.124, 1.841, 1.044], [7.42, 6.185, 4.77], [1.409, 5.419, 7.376], [3.785, 3.284, 5.118], [1.094, 2.205, 4.932], [5.498, 10.349, 4.941], [8.825, 6.131, 9.914], [6.443, 5.695, 8.815], [5.737, 1.618, 6.929], [2.013, 0.471, 6.501], [8.05, 3.656, 5.239], [6.313, 5.442, 2.558], [8.625, 1.062, 7.94], [5.905, 3.91, 0.441], [5.948, 7.9, 0.49], [7.324, 9.81, 6.461], [2.919, 7.297, 0.962], [2.91, 1.234, 8.968], [1.707, 9.04, 9.511], [6.692, 10.076, 1.529], [9.447, 9.462, 2.06], [3.465, 8.756, 5.27], [8.374, 3.415, 2.087], [7.404, 7.745, 2.628], [3.78, 4.916, 1.808], [5.45, 1.532, 9.909], [4.786, 8.992, 2.897], [0.734, 7.571, 3.063], [8.967, 8.247, 4.83], [4.928, 9.405, 7.523], [2.372, 5.174, 9.864], [1.642, 9.571, 1.697], [5.281, 3.008, 2.775], [7.853, 8.916, 8.852], [0.37, 2.499, 8.884], [9.092, 5.846, 2.663], [0.658, 2.469, 2.082], [9.895, 9.33, 7.036], [7.7, 1.378, 3.724], [3.549, 6.93, 8.254], [8.34, 5.597, 7.137]], "Si": [[10.288, 8.699, 5.556], [0.379, 5.986, 3.151], [5.351, 4.373, 1.852], [0.485, 9.134, 2.826], [8.468, 9.821, 7.654], [5.782, 0.054, 6.597], [2.556, 8.812, 0.495], [4.067, 9.749, 4.188], [7.56, 6.262, 3.183], [1.537, 5.963, 5.793], [8.03, 5.3, 8.729], [3.944, 1.04, 10.221], [2.782, 5.478, 8.324], [2.525, 5.711, 1.048], [5.344, 9.156, 1.362], [7.422, 5.018, 5.892], [9.091, 2.211, 8.988], [1.746, 0.683, 4.892], [4.162, 4.535, 6.103]], "Y": [[0.992, 1.184, 0.427], [5.609, 7.674, 8.76], [9.691, 4.336, 0.787], [9.503, 2.747, 3.845], [2.666, 8.902, 7.348], [5.745, 3.384, 8.599], [2.728, 2.861, 3.041], [7.596, 9.573, 3.824], [6.058, 2.531, 4.832], [2.012, 2.479, 7.377], [7.042, 1.936, 1.292], [8.213, 8.236, 0.623]]}}, "structure_relaxed_by_dft": {"cubic_cell_side_angstrom": 10.352, "positions_angstrom": {"N": [[4.029, 9.697, 0.371], [3.663, 4.167, 7.754], [8.192, 3.617, 9.037], [5.833, 4.548, 6.189], [0.572, 9.856, 4.409], [1.153, 5.263, 1.868], [0.597, 5.258, 4.662], [3.089, 0.707, 3.854]], "O": [[9.021, 1.455, 0.082], [3.171, 5.821, 5.636], [1.113, 7.623, 6.052], [3.091, 1.846, 0.964], [7.438, 6.175, 4.762], [1.394, 5.441, 7.418], [3.759, 3.282, 5.159], [1.107, 2.209, 4.88], [5.492, 0.016, 4.936], [8.812, 6.141, 9.909], [6.432, 5.68, 8.809], [5.773, 1.629, 6.933], [2.011, 0.484, 6.47], [8.04, 3.644, 5.253], [6.367, 5.391, 2.546], [8.666, 1.085, 7.886], [5.873, 3.889, 0.423], [5.946, 7.893, 0.489], [7.33, 9.812, 6.445], [2.872, 7.312, 0.967], [2.973, 1.179, 8.881], [1.652, 9.126, 9.575], [6.666, 10.076, 1.557], [9.45, 9.445, 2.063], [3.468, 8.769, 5.302], [8.418, 3.422, 2.046], [7.406, 7.729, 2.615], [3.802, 4.942, 1.812], [5.466, 1.511, 9.915], [4.772, 8.954, 2.903], [0.756, 7.564, 3.087], [8.969, 8.231, 4.82], [4.943, 9.432, 7.535], [2.359, 5.162, 9.894], [1.643, 9.588, 1.747], [5.265, 3.0, 2.752], [7.863, 8.957, 8.857], [0.383, 2.502, 8.898], [9.114, 5.838, 2.657], [0.658, 2.436, 2.056], [9.885, 9.332, 7.028], [7.721, 1.38, 3.665], [3.52, 6.96, 8.306], [8.334, 5.595, 7.143]], "Si": [[10.276, 8.69, 5.557], [0.379, 5.986, 3.186], [5.35, 4.367, 1.836], [0.482, 9.121, 2.843], [8.468, 9.841, 7.64], [5.795, 0.063, 6.59], [2.533, 8.834, 0.53], [4.063, 9.728, 4.193], [7.583, 6.245, 3.175], [1.515, 5.988, 5.83], [8.024, 5.295, 8.734], [3.953, 1.029, 10.184], [2.776, 5.493, 8.357], [2.529, 5.716, 1.075], [5.336, 9.145, 1.367], [7.429, 5.019, 5.891], [9.1, 2.209, 8.976], [1.737, 0.689, 4.865], [4.147, 4.557, 6.107]], "Y": [[0.964, 1.127, 0.41], [5.61, 7.652, 8.746], [9.749, 4.314, 0.757], [9.486, 2.752, 3.831], [2.687, 8.974, 7.376], [5.73, 3.37, 8.597], [2.735, 2.81, 3.009], [7.582, 9.564, 3.824], [6.041, 2.567, 4.837], [2.041, 2.482, 7.359], [7.061, 1.938, 1.305], [8.231, 8.215, 0.609]]}}, "run_times": ["a learned potential's quench at 7 K/ps in LAMMPS, 4 melts to a run, 4 runs (397 to 402 atoms): 3,435 to 4,429 s each on 4 vCPUs (AMD EPYC, Intel Xeon).", "a learned potential's quench of 6 small cells in LAMMPS (83 atoms): 251 s on 4 vCPUs (AMD EPYC).", "r²SCAN relaxation, 6 runs (78 to 83 atoms): 23 to 76 s each on 16 vCPUs (AMD EPYC, Intel Xeon).", "r²SCAN single point, 6 runs (78 to 83 atoms): 6 to 9 s each on 16 vCPUs (AMD EPYC, Intel Xeon).", "HSE06 single point, 6 runs (78 to 83 atoms): 13 to 21 s each on 16 vCPUs (AMD EPYC, Intel Xeon)."]}